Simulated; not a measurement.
{"series": "Ordered monolayers: R = undecyl; bare Ir(111); 4.49 molecules per nm²", "what_changes": "the head", "about": "These values are gathered from the members' own records, and the series may have further members that aren't given here. A pair of members is compared in the methods that have both. The methods disagree on it if two put it in opposite orders, each by more than any stated margin, and it's otherwise too close to tell if one is within that margin. Signs are counted likewise. A percentage is null where the mean size is within the margin. Agreement between methods doesn't show that they're right.", "quantities": [{"quantity": "the energy of the equation, per molecule, in eV"}, {"quantity": "the change of work function, in eV", "methods_and_checks": ["Plane-wave PAW DFT in VASP 6.6.1, at 0 K with no vibrations. rev-vdW-DF2 relaxed the structures, and r²SCAN+rVV10, optB88-vdW and BEEF-vdW are single points on those. These calculations missed our marks against measured monolayers, as their changes of work function are off by 69 to 87%, mostly too negative, and their energies are unchecked. A second, harder search of 55 random layers found a packing over 0.1 eV lower for 3 of them, by up to 0.3 eV (16%). It moved their changes of work function, which depend strongly on the packing, by about 0.14 eV (12%) on average, and by up to 1.6 eV."], "members": [{"member": "R–COOH → RCOO* + ½ H₂", "rev-vdW-DF2": -2.03, "r²SCAN+rVV10": -2.02, "optB88-vdW": -1.96, "BEEF-vdW": -1.85}, {"member": "R–PO(OH)₂ → RPO₃H* + ½ H₂", "rev-vdW-DF2": -2.13, "r²SCAN+rVV10": -2.1, "optB88-vdW": -2.08, "BEEF-vdW": -1.95}, {"member": "R–SH → RS* + ½ H₂", "rev-vdW-DF2": -2.09, "r²SCAN+rVV10": -2.07, "optB88-vdW": -2.04, "BEEF-vdW": -1.93}], "agreement": {"margin": 0.3, "all methods": {"on_each_member's_sign": {"agree": 3, "disagree": 0}, "on_each_pair's_order": {"agree": 0, "disagree": 0, "too_close_to_tell": 3}}, "r²SCAN+rVV10 against rev-vdW-DF2": {"on_each_member's_sign": {"agree": 3, "disagree": 0}, "on_each_pair's_order": {"agree": 0, "disagree": 0, "too_close_to_tell": 3}, "mean_difference": 0.02, "mean_absolute_difference_as_percent_of_the_mean_size": 1.0, "mean_absolute_difference_in_changes_between_members_as_percent_of_their_mean_size": null}, "optB88-vdW against rev-vdW-DF2": {"on_each_member's_sign": {"agree": 3, "disagree": 0}, "on_each_pair's_order": {"agree": 0, "disagree": 0, "too_close_to_tell": 3}, "mean_difference": 0.0567, "mean_absolute_difference_as_percent_of_the_mean_size": 2.7, "mean_absolute_difference_in_changes_between_members_as_percent_of_their_mean_size": null}, "BEEF-vdW against rev-vdW-DF2": {"on_each_member's_sign": {"agree": 3, "disagree": 0}, "on_each_pair's_order": {"agree": 0, "disagree": 0, "too_close_to_tell": 3}, "mean_difference": 0.173, "mean_absolute_difference_as_percent_of_the_mean_size": 8.3, "mean_absolute_difference_in_changes_between_members_as_percent_of_their_mean_size": null}}}]}